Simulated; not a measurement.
{"formula": "Fr3Ca2H7", "space_group": "I4/mmm", "property": "effective masses", "method": {"name": "r²SCAN without spin–orbit coupling or phonons, as the bare bands' conductivity masses, averaged over each edge's carriers at 300 K", "program": "The DFT code and BoltzTraP2 26.3.1", "known_error": "In our tests against HSE06 with spin–orbit coupling, r²SCAN's mean masses were 8% off for the electrons of 12 semiconductors and 13% off for the holes of nine, which were mostly too light."}, "notes": ["A carrier's mass is the harmonic mean over directions.", "The distance to the next band is the least at one k-point, among the states within 0.1 eV of the edge.", "Spin–orbit coupling on its heavy atoms can change the masses markedly.", "Values are capped at 50 mₑ. A heavier mass is only rough, and the interpolation's noise can make it far too light.", "Coordinates of k are in the reciprocal axes of the conventional cell.", "The remaining notes are on the crystal's structure and ground state.", "Nearly all the compounds of Fr from which the hull is built are copies of like elements' compounds, so a missing competing phase is likelier than usual.", "The gap in r²SCAN is typically 20 to 30% too narrow, by our tests."], "structure": {"cell": {"a": 4.635, "c": 25.141}, "sites": [["Fr", "2a", 0, 0, 0], ["Fr", "4e", 0, 0, 0.1867], ["Ca", "4e", 0, 0, 0.4073], ["H", "2b", 0, 0, 0.5], ["H", "4e", 0, 0, 0.3165], ["H", "8g", 0, 0.5, 0.0936]], "relaxed_in": "r²SCAN", "starting_structure": "a guess, made by putting other elements into another crystal's structure, with its cell estimated from like compounds, by learned potentials and a fit to DFT's volumes"}, "values": {"electron_mass_mₑ": 0.61, "electron_masses_by_direction_mₑ": {"in the ab plane": 0.41, "along c": "over 50"}, "electron_density_of_states_mass_mₑ": 1.9, "effective_density_of_conduction_states_at_300_K_per_cm3": 6.7e+19, "conduction_bottom_at": "zone-boundary point k = (0.5, 0, 0.5)", "distance_to_the_next_conduction_band_eV": 0.45, "hole_mass_mₑ": 1.2, "hole_masses_by_direction_mₑ": {"in the ab plane": 0.84, "along c": 16}, "hole_density_of_states_mass_mₑ": 2.8, "effective_density_of_valence_states_at_300_K_per_cm3": 1.2e+20, "valence_top_at": "zone-boundary point k = (0.5, 0, 0.5)", "distance_to_the_next_valence_band_eV": 0.02}, "ground_state": {"method": "r²SCAN", "program": "dft", "energy_above_hull_meV_per_atom": 5, "magnetic_order": "none"}, "notes_on_the_results": {"notes": ["Electrons, whose edge lies at the zone-boundary point k = (0.5, 0, 0.5): 0.41 mₑ in the ab plane and 100 along c, with a harmonic mean of 0.61. Their density-of-states mass, with all bands and valleys, is 1.92 mₑ. At the edge's own wavevector, the next band lies 0.56 eV higher. Among the states within 0.1 eV of the edge, that vertical distance falls to about 0.45 eV."]}, "run_times": {"this_property": ["r²SCAN single point with band energies (12 atoms, 49 k-points, bands at 30 k-points): 9 s on 4 vCPUs (AMD EPYC).", "r²SCAN single point with band energies, 4 runs (12 atoms, 49 k-points): from 10 s (bands at 134 k-points) to 23 s (bands at 320 k-points) on 16 vCPUs (Intel Xeon), summing to 71 s.", "BoltzTraP2, band interpolation and Boltzmann transport (12 atoms, 3 bands, 309 irreducible k-points): 3 s on 4 vCPUs (Intel Xeon).", "Together these used 20 vCPU-minutes."]}}